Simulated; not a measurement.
{"series": "Adsorption of the compounds MF3 on bare monoclinic ZrO₂(-111)", "what_changes": "the central atom M", "about": "These values are gathered from the members' own records, and the series may have further members that aren't given here. A pair of members is compared in the methods that have both. The methods disagree on it if two put it in opposite orders, each by more than any stated margin, and it's otherwise too close to tell if one is within that margin. Signs are counted likewise. A percentage is null where the mean size is within the margin. Agreement between methods doesn't show that they're right.", "quantities": [{"quantity": "adsorption energy, in eV", "methods_and_checks": ["Plane-wave PAW DFT, with one adsorbate in a periodic slab's cell. A learned potential proposed the poses, r²SCAN+rVV10 relaxed the best, and the other functionals took its lowest structure, which they relaxed again on metals and left as it was elsewhere, so another form may be lower in them. Each value is for the lowest structure found in which the adsorbate stays whole, counted from the clean slab and the free adsorbate, and is negative for binding. A member that reacted in every start, or in effect in its lowest structure, is missing. Reactions weren't searched for and no barrier was calculated, so a member with no remark on a lower product may be only metastable too. Members can also differ in their cell, as each one's coverage shows, and unlike surfaces in their slab's thickness and in how fully they're ended."], "members": [{"member": "BF3", "note": "0.8 per nm²; B bonded to the surface's O at 1.41 Å; its class is unchecked against measurements", "r²SCAN+rVV10": -2.48, "rev-vdW-DF2": -2.1, "RPBE-D3": -1.7, "HSE06-D3": -2.37, "ωB97M-V": -2.54}, {"member": "NF3", "note": "0.8 per nm²; N bonded to the surface's Zr at 2.66 Å; the search also met a lower product of a reaction, at -6.00 eV in r²SCAN+rVV10; its class is unchecked against measurements", "r²SCAN+rVV10": -0.48, "rev-vdW-DF2": -0.33, "RPBE-D3": -0.19, "HSE06-D3": -0.38, "ωB97M-V": -0.47}, {"member": "ClF3", "note": "0.8 per nm²; F bonded to the surface's Zr at 2.25 Å; the search also met a lower product of a reaction, at -4.23 eV in r²SCAN+rVV10; its class is unchecked against measurements", "r²SCAN+rVV10": -1.86, "rev-vdW-DF2": -1.74, "RPBE-D3": -1.35, "HSE06-D3": -1.53, "ωB97M-V": -1.36}], "agreement": {"margin": 0.05, "all methods": {"on_each_member's_sign": {"agree": 3, "disagree": 0}, "on_each_pair's_order": {"agree": 3, "disagree": 0}}, "rev-vdW-DF2 against r²SCAN+rVV10": {"on_each_member's_sign": {"agree": 3, "disagree": 0}, "on_each_pair's_order": {"agree": 3, "disagree": 0}, "mean_difference": 0.217, "mean_absolute_difference_as_percent_of_the_mean_size": 13.5, "mean_absolute_difference_in_changes_between_members_as_percent_of_their_mean_size": 13.0}, "RPBE-D3 against r²SCAN+rVV10": {"on_each_member's_sign": {"agree": 3, "disagree": 0}, "on_each_pair's_order": {"agree": 3, "disagree": 0}, "mean_difference": 0.527, "mean_absolute_difference_as_percent_of_the_mean_size": 32.8, "mean_absolute_difference_in_changes_between_members_as_percent_of_their_mean_size": 24.5}, "HSE06-D3 against r²SCAN+rVV10": {"on_each_member's_sign": {"agree": 3, "disagree": 0}, "on_each_pair's_order": {"agree": 3, "disagree": 0}, "mean_difference": 0.18, "mean_absolute_difference_as_percent_of_the_mean_size": 11.2, "mean_absolute_difference_in_changes_between_members_as_percent_of_their_mean_size": 11.5}, "ωB97M-V against r²SCAN+rVV10": {"on_each_member's_sign": {"agree": 3, "disagree": 0}, "on_each_pair's_order": {"agree": 3, "disagree": 0}, "mean_difference": 0.15, "mean_absolute_difference_as_percent_of_the_mean_size": 11.8, "mean_absolute_difference_in_changes_between_members_as_percent_of_their_mean_size": 28.0}}}]}